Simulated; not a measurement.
{"property": "segregation of a dopant, solute or vacancy to a planar fault", "host": "AlN", "host_structure": "zinc-blende", "fault": "intrinsic stacking fault on (1 1 1)", "guest": "As on a site of Al, neutral", "series": ["Guests on sites of Al at the intrinsic stacking fault on (1 1 1) in zinc-blende AlN"], "definition": "A segregation energy is that of the cell with the guest at a site, less that with it at the reference, 12.9 Å from the fault's middle. A negative one means that the fault binds the guest. The record is for this charge alone, which needn't be the stable one.", "method": "r²SCAN in VASP 6.6.1, with plane waves and PAW, in a fixed periodic cell of 264 sites, in which the faults lie 28 Å apart and the guest 10.7 Å from its images. The learned potential PET-MAD, which knows no charge, relaxed 24 starts, with the guest or its neighbours pushed off each site. r²SCAN relaxed every atom, from each ideal site, and from six pushes of the guest or a neighbour, shaken and without symmetry. It took the PAW files N, Al and As, and our own optimiser moved the atoms. Any Bader charges are critic2's, on VASP's grid, and any moments are within the PAW spheres. The plane waves had a cutoff of 500 eV, with Gaussian smearing of 0.01 eV, and energies are taken to zero width. The k-mesh was 2×2×1, shifted off Γ. Each final structure was run with and without spin, unless it had closed shells and a gap of over 0.4 eV, and the lower state kept. HSE06 and PBEsol repeated the main sites as single points on r²SCAN's structures, at 500 and 500 eV. The structures were scaled by 1.002 for PBEsol, which brings the pure host to that functional's own volume. HSE06 began from r²SCAN's spin, at the one k-point (¼, ¼, ¼) and with a coarser grid for the orbitals, and its energies add r²SCAN's change from those to its own mesh and grid. There is no spin–orbit coupling, and no vibration or temperature. Neighbours are listed out to 2.31 Å, or to 1.22 times the nearest one's distance if that is more. The clean fault's and the perfect crystal's values are from smaller cells, with their own meshes and cutoffs.", "known_errors": "No segregation energy has been checked against a measurement. Wider or longer cells moved ten guests' energies by 0.003 eV (3%) on average, and at most by 0.019. A search with about three times the starts, and harder shakes, changed one of 32 cases drawn at random by over 0.01 eV: an interstitial H, by 0.08. None of those guests had a lone pair. Any checks and tests that are quoted were made in another program, our DFT code, on like cells. On 33 cases in semiconductors, the two programs' segregation energies differed on average by 0.005 eV (2%) in r²SCAN and 0.004 (2%) in HSE06, and at most by 0.04 of 1.5 eV.", "doubts": ["Some of these results are doubtful; see the notes after them."], "segregation_energy_on_the_site_nearest_the_fault's_middle_eV": {"r2SCAN": 0.124, "HSE06": 0.111, "PBEsol": 0.145}, "agreement": "The methods agree on the sign. They span 0.034, or 27% of their mean size.", "lowest_site_near_the_fault": {"height_ang": -4.71, "segregation_energy_eV": {"r2SCAN": -0.159, "HSE06": -0.196, "PBEsol": -0.041}}, "sites": [{"height_ang": 0.31, "segregation_energy_eV": {"r2SCAN": 0.124, "HSE06": 0.111, "PBEsol": 0.145}, "r2SCAN": {"without_the_guest": {"stacking": "hexagonal", "neighbours_ang": "4 N at 1.887"}, "neighbours_ang": "3 N at 1.970", "move_off_the_site_ang": 0.08, "bader_charge_e": 1.3, "gap_on_a_mesh_that_misses_the_band_edges_eV": 1.68}}, {"height_ang": -2.19, "segregation_energy_eV": {"r2SCAN": 0.051, "HSE06": 0.032, "PBEsol": 0.147}, "r2SCAN": {"without_the_guest": {"stacking": "hexagonal", "neighbours_ang": "1 N at 1.884, 3 N at 1.890"}, "neighbours_ang": "3 N at 1.958", "move_off_the_site_ang": 0.01, "bader_charge_e": 1.2, "gap_on_a_mesh_that_misses_the_band_edges_eV": 2.03}}, {"height_ang": 2.81, "segregation_energy_eV": {"r2SCAN": 0.111}, "r2SCAN": {"without_the_guest": {"stacking": "cubic", "neighbours_ang": "3 N at 1.887, 1 N at 1.895"}, "neighbours_ang": "2 N at 1.976, 1 N at 2.000", "move_off_the_site_ang": 0.08, "bader_charge_e": 1.3, "gap_on_a_mesh_that_misses_the_band_edges_eV": 1.46}}, {"height_ang": -4.71, "segregation_energy_eV": {"r2SCAN": -0.159, "HSE06": -0.196, "PBEsol": -0.041}, "r2SCAN": {"without_the_guest": {"stacking": "cubic", "neighbours_ang": "4 N at 1.891"}, "neighbours_ang": "3 N at 1.949", "move_off_the_site_ang": 0.02, "bader_charge_e": 1.2, "gap_on_a_mesh_that_misses_the_band_edges_eV": 2.07}}, {"height_ang": -12.28, "segregation_energy_eV": {"r2SCAN": -0.001}, "r2SCAN": {"without_the_guest": {"stacking": "cubic", "neighbours_ang": "4 N at 1.891"}, "neighbours_ang": "2 N at 2.022, 2 N at 2.052", "move_off_the_site_ang": 0.36, "bader_charge_e": 1.2, "gap_on_a_mesh_that_misses_the_band_edges_eV": 1.66}}, {"height_ang": 12.9, "role": "the reference", "stands_at_eV": 0.0, "r2SCAN": {"without_the_guest": {"stacking": "cubic", "neighbours_ang": "4 N at 1.891"}, "neighbours_ang": "2 N at 2.021, 2 N at 2.051", "move_off_the_site_ang": 0.36, "bader_charge_e": 1.2, "gap_on_a_mesh_that_misses_the_band_edges_eV": 1.67}}], "change_in_the_fault's_energy_for_each_percent_of_those_sites_mJ_per_m2": {"about": "It's an estimate for dilute guests spread at random, with no segregation. One part sums the energies on the 4 atomic planes of Al nearest the fault, and is uncertain by about 0.4, from the reference alone. The other is from the fault's own stress, as each per cent changes the lattice by +0.078%, taken as alike along all axes.", "r2SCAN": 0.9, "its_parts": {"from_the_sites": 2.5, "from_the_lattice": -1.6}}, "relaxation_volume_at_the_reference_from_the_cell's_pressure_r2SCAN_ang3": 4.9, "clean_fault_r2SCAN": {"energy_mJ_per_m2": -166, "expansion_along_the_normal_ang": -0.045, "volume_for_each_site_ang3": 10.4}, "perfect_crystal_r2SCAN": {"space_group": "F-43m (216)", "unstrained_cell_to_which_the_indices_refer": {"a_ang": 4.368, "b_ang": 4.368, "c_ang": 4.368, "alpha": 90.0, "beta": 90.0, "gamma": 90.0}, "bulk_modulus_at_fixed_shape_and_sites_GPa": 212, "unstrained_gap_on_its_own_denser_mesh_eV": 3.94}, "structures_r2SCAN": {"about": "The atoms are those nearest the guest, in Å from it, with z along the fault's normal.", "cell_ang": [[9.265, -5.349, 0.0], [0.0, 10.698, 0.0], [0.0, 0.0, 27.693]], "at_a_height_of_0.31_ang": ["As 0.000 0.000 0.000", "N -1.560 -0.999 -0.665", "N 1.560 -1.001 -0.666", "N -0.001 -0.158 1.965", "N -0.001 2.287 -0.923", "Al -0.001 1.725 2.447", "Al 3.086 -0.026 -0.053", "Al -3.088 -0.026 -0.053", "Al 1.580 -1.003 2.501", "Al -1.582 -1.003 2.501", "Al 1.545 2.726 -0.104", "Al -1.547 2.726 -0.104", "Al -1.536 -0.920 -2.579", "Al 1.535 -0.920 -2.579", "N -0.001 0.001 -3.173", "Al 1.555 -2.774 -0.042", "Al -1.556 -2.774 -0.042", "Al -0.001 1.855 -2.648"], "at_the_reference": ["As 0.000 0.000 0.000", "N -0.385 -1.782 -0.872", "N 1.352 1.224 -0.872", "N -0.411 0.237 1.996", "N -1.676 0.967 -0.682", "Al 1.216 -0.701 2.399", "Al 2.779 0.171 -0.120", "Al 1.242 -2.491 -0.120", "Al 1.268 2.919 -0.128", "Al -1.894 -2.558 -0.128", "Al 1.286 1.086 -2.718", "Al -0.298 -1.657 -2.718", "Al -1.913 -0.722 2.468", "Al -0.331 2.018 2.468", "N 2.770 0.194 1.781", "N 1.217 -2.496 1.781", "N 2.800 -1.617 -0.757", "Al -1.772 1.023 -2.636", "Al -3.341 0.135 -0.090", "Al -1.788 2.826 -0.090"]}, "notes_on_the_results": {"doubts": ["The lowest form found isn't the same at every site, so a lower one may have been missed at some."]}, "run_times": ["r²SCAN relaxation of the perfect crystal, in VASP (2 atoms): 113 s on 16 vCPUs (Intel Xeon).", "r²SCAN relaxation of a fault, with single points of it and of the perfect crystal, in VASP (22 atoms): 637 s on 32 vCPUs (AMD EPYC).", "a search of a guest's sites and forms on the learned potential PET-MAD (264 atoms): 227 s on 16 vCPUs (AMD EPYC).", "r²SCAN runs of the wide cell without a guest, in VASP, 2 runs (264 atoms): 1,338 to 8,122 s each on 32 vCPUs (AMD EPYC).", "r²SCAN relaxation and single point of a guest at one site, in VASP, 42 runs (264 atoms): 3,909 to 14,920 s each on 32 vCPUs (AMD EPYC, Intel Xeon).", "HSE06 single points on r²SCAN's structures, in VASP, 4 runs (264 atoms): 3,226 to 4,665 s each on 32 vCPUs (AMD EPYC, Intel Xeon).", "PBEsol search for the perfect crystal's volume, in VASP (2 atoms): 26 s on 16 vCPUs (AMD EPYC).", "PBEsol single points on r²SCAN's structures, in VASP, 4 runs (264 atoms): 280 to 563 s each on 32 vCPUs (AMD EPYC, Intel Xeon)."]}